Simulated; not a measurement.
{"material": "R3m InGaZnO₄(11-20) on R-3m TlBiS₂(01-12)", "family": "junctions of semiconductors and insulators", "design": {"substrate": "TlBiS2", "film": "InGaZnO4", "fit": 1}, "method": "One abrupt interface between two stoichiometric slabs in vacuum, at 0 K, with the film strained to the substrate. Indices are on the axes of each space group's standard setting. Each crystal was relaxed beforehand in r²SCAN+rVV10 in VASP. The learned potential PET-MAD ranked its faces and endings, and with D3 chose the arrangement, and but for magnetic metals and some other magnets set the film's thinning and inner displacements and each slab's far face, which DFT holds as they are. r²SCAN+rVV10 in our DFT code (PAW, 480 eV, dipole correction) relaxed up to 6 Å on each side of the interface, and the same atoms of each slab alone, for up to three pairs of endings. The values are those of the pair with the highest work of separation less the cost of its two cuts, which is the potential's less what the bare slabs gain in DFT. Band edges are those of the unstrained bulk crystals in HSE06, plus any spin–orbit shift, lined up by the atoms' potentials in each slab's middle, and followed to the interface along any field there. The spin–orbit shifts of TlBiS₂ are HSE06's own, on that build. They're how far the whole zone's edges move, against the mean potential, when the coupling is turned on. The spin–orbit shifts of InGaZnO₄ are from r²SCAN in VASP.", "check_against_measurements": {"summary": "The valence offsets were compared with published measurements on 103 pairs, whatever face was measured, and the conduction offsets on 40, many of them derived from measured gaps. They were 0.91 and 0.93 eV off (root mean square). Half of the valence offsets were within 0.38 eV, but 19 missed by over 1 eV, and the worst by 3.9 eV. Sorted afterwards, those with a face that is said to be made neutral by a partly filled plane, or with a warning of a field, did no better than predicting no change, and those with a gap of over 6 eV were about 1.2 eV off. The work and the dipole are unchecked. About a fifth of the library was added after this comparison: most of its magnets, ordered alloys and semimetals, every crystal of over 24 atoms, and those with Pr, Nd or a noble gas.", "properties": {"valence offset": {"bar": "missed, with a mean error in a change of 0.92 eV, against a bar of 0.35 and 1.76 for predicting no change", "least_change_taken_as_resolved": "0.95 eV"}, "conduction offset": {"bar": "missed, with a mean error in a change of 0.70 eV, against a bar of 0.35 and 1.42 for predicting no change", "least_change_taken_as_resolved": "0.95 eV"}}}, "known_limit": "Our DFT code often warns that a k-mesh, which is shifted off Γ, lacks the crystal's symmetry. For 107 bulk crystals with that warning, the HSE06 gaps were within 0.1 eV of VASP's. Its effect on the slabs is untested.", "warnings": ["InGaZnO₄ is a small ordered cell, which stands for a crystal whose mixed atoms are usually disordered. Its gap and band edges may differ from a random one's by a few tenths of an eV.", "Nothing tests how far the two crystals would react in time, or whether this interface could be grown. Other faces, endings or oxygen contents can give very different values."], "caution": "Some of these results are doubtful; see the notes after them.", "substrate": {"formula": "TlBiS2", "space_group": "R-3m", "lattice_lengths_A": [4.101, 4.101, 22.053], "face": "(01-12)", "cells_in_the_ending": 1, "outer_planes_before_relaxing": "S, TlBi at 1.6 Å (the cut goes through a plane of S₂, and leaves it partly filled, with S)", "on_the_relaxed_bare_face": "each element's outermost atom lies at a depth of 0.0 Å for S, 1.2 Å for Tl and 1.4 Å for Bi", "hse06_gap_eV": 0.23, "r2scan_rvv10_gap_without_spin_orbit_coupling_eV": 0.58, "spin_orbit_coupling_included": true, "bare_ionisation_energy_eV": 5.27, "bare_electron_affinity_eV": 5.04}, "film": {"formula": "InGaZnO4", "space_group": "R3m", "lattice_lengths_A": [3.31, 3.31, 25.721], "face": "(11-20)", "cells_in_the_ending": 1, "outer_planes_before_relaxing": "InGaZnO₄, InGaZnO₄ at 1.7 Å", "on_the_relaxed_bare_face": "each element's outermost atom lies at a depth of 0.0 Å for O, 0.3 Å for Ga, 0.3 Å for In and 0.4 Å for Zn", "note": "The lattice lengths are the unstrained crystal's, and the bare levels the strained film's.", "hse06_gap_eV": 2.99, "r2scan_rvv10_gap_without_spin_orbit_coupling_eV": 1.71, "spin_orbit_coupling_included": true, "bare_ionisation_energy_eV": 7.12, "bare_electron_affinity_eV": 4.13}, "fit": "2 cells of InGaZnO₄(11-20) on 3 of TlBiS₂(01-12), with [1-10-1] along [20-2-1], in 95.0 Å² and 238 atoms; the film is strained by +0.9% and −4.2% in the plane and +1.7% along its normal", "values": {"valence_offset_eV": -1.96, "conduction_offset_eV": 0.8, "work_of_separation_J_per_m2": 0.97, "shortest_distance_across_A": 2.3, "interface_dipole_eV": -0.11, "alignment": "straddling (type I), with the lower conduction edge in TlBiS₂ and the higher valence edge in TlBiS₂"}, "standard_errors": {}, "definitions": {"valence_offset_eV": "The film's valence edge less the substrate's.", "conduction_offset_eV": "The film's conduction edge less the substrate's.", "work_of_separation_J_per_m2": "The energy to part the interface into two relaxed slabs, with the film still strained.", "shortest_distance_across_A": "The shortest distance between an atom of the substrate and one of the film.", "interface_dipole_eV": "How far joining raises the film's levels against the substrate's, from where a common vacuum level puts them."}, "search": ["the learned potential PET-MAD, with D3's dispersion, relaxed 32 placings, and has a work of separation of 0.94 J/m² for this one", "TlBiS₂ ends, before relaxing and in one cell of its face, in S, TlBi at 1.6 Å (the cut goes through a plane of S₂, and leaves it partly filled, with S)", "InGaZnO₄ ends, before relaxing and in one cell of its face, in InGaZnO₄, InGaZnO₄ at 1.7 Å"], "other_endings": [], "bonding": "shortest distance across 2.30 Å (Zn–S, the film's atom first); contacts within 1.17 times their covalent radii and 0.7 Å of both atoms' shortest: Zn–S 1.1 per nm² at 2.30 Å, Ga–S 1.1 per nm² at 2.33 Å, In–S 1.1 per nm² at 2.41 Å, O–Tl 1.1 per nm² at 2.46 Å", "structure": {"cell_A": [[4.101, 7.723, 0.0], [-8.201, 7.723, 0.0], [0.0, 0.0, 56.0]], "symbols": "S Tl Bi S S Tl Bi S S Tl Bi S S Tl Bi S S Tl Bi S S Tl Bi S S Tl Bi S S Tl Bi S S Tl Bi S S Tl Bi S S Tl Bi S S Tl Bi S S Tl Bi S S Tl Bi S S Tl Bi S S Tl Bi S S Tl Bi S S Tl Bi S S Tl Bi S S Tl Bi S S Tl Bi S Zn In Ga O O O O Zn In Ga O O O O Zn In Ga O O O O Zn In Ga O O O O Zn In Ga O O O O Zn In Ga O O O O Zn In Ga O O O O Zn In Ga O O O O Zn In Ga O O O O Zn In Ga O O O O Zn In Ga O O O O Zn In Ga O O O O Zn In Ga O O O O Zn In Ga O O O O Zn In Ga O O O O Zn In Ga O O O O Zn In Ga O O O O Zn In Ga O O O O Zn In Ga O O O O Zn In Ga O O O O Zn In Ga O O O O Zn In Ga O O O O", "substrate_atoms": 84, "positions_from_the_learned_potential_A": [[-4.1, 6.05, 7.14], [-4.1, 8.63, 8.35], [-2.06, 12.81, 8.59], [-4.1, 11.62, 10.39], [-6.15, 7.15, 10.21], [-2.05, 9.96, 11.95], [-4.1, 13.73, 12.0], [-2.05, 12.73, 13.61], [-0.0, 8.36, 13.78], [-4.1, 11.09, 15.39], [-6.15, 7.23, 15.39], [-4.1, 13.82, 16.99], [-2.05, 9.45, 17.16], [-2.05, 12.18, 18.77], [-4.1, 8.32, 18.77], [-6.15, 7.19, 20.37], [-0.0, 10.54, 20.54], [-4.1, 13.27, 22.15], [-2.05, 9.41, 22.15], [-4.1, 8.28, 23.75], [-2.05, 11.63, 23.92], [-6.14, 6.36, 25.86], [-4.09, 10.47, 25.52], [-2.06, 9.29, 26.99], [-4.14, 4.7, 27.64], [-6.08, 6.95, 29.84], [-2.09, 10.93, 29.08], [-4.11, 9.09, 29.69], [-4.1, 13.78, 7.14], [-0.0, 0.9, 8.35], [2.04, 5.09, 8.59], [-0.0, 3.9, 10.39], [2.05, 7.15, 10.21], [-6.15, 9.96, 11.95], [-0.0, 6.01, 12.0], [2.05, 5.01, 13.61], [-4.1, 8.36, 13.78], [0.0, 3.37, 15.39], [2.05, 7.23, 15.39], [0.0, 6.1, 16.99], [-6.15, 9.45, 17.16], [2.05, 4.46, 18.77], [0.0, 0.6, 18.77], [2.05, 7.19, 20.37], [-4.1, 10.54, 20.54], [0.0, 5.55, 22.15], [-6.15, 9.41, 22.15], [0.0, 0.55, 23.75], [2.05, 3.9, 23.92], [2.07, 6.49, 25.78], [-0.01, 2.72, 25.49], [-6.17, 9.25, 26.95], [-4.05, 12.37, 27.65], [2.17, 6.93, 29.7], [-6.22, 10.92, 28.93], [-0.02, 1.57, 29.81], [-0.0, 6.05, 7.14], [-0.0, 8.63, 8.35], [-2.06, 5.09, 8.59], [-4.1, 3.9, 10.39], [-2.05, 7.15, 10.21], [-2.05, 2.24, 11.95], [-4.1, 6.01, 12.0], [-2.05, 5.01, 13.61], [-0.0, 0.64, 13.78], [0.0, 11.09, 15.39], [-2.05, 7.23, 15.39], [-4.1, 6.1, 16.99], [2.05, 9.45, 17.16], [-2.05, 4.46, 18.77], [0.0, 8.32, 18.77], [-2.05, 7.19, 20.37], [-0.0, 2.82, 20.54], [-4.1, 5.55, 22.15], [2.05, 9.41, 22.15], [0.0, 8.28, 23.75], [-2.05, 3.9, 23.92], [-2.08, 6.51, 25.61], [0.01, 10.49, 25.57], [2.08, 9.32, 27.0], [-0.01, 4.69, 27.67], [-2.11, 6.98, 29.31], [-1.98, 3.29, 29.05], [0.02, 9.11, 29.58], [-7.52, 8.52, 48.48], [-0.14, 8.89, 48.58], [-0.6, 5.83, 48.59], [-1.78, 7.29, 48.7], [-1.59, 4.32, 48.86], [0.81, 7.02, 48.84], [3.63, 7.07, 48.71], [-1.42, 3.15, 47.18], [2.15, 7.22, 47.11], [1.5, 3.73, 47.05], [0.13, 5.02, 47.0], [0.31, 2.17, 47.18], [-1.35, 9.05, 46.82], [1.49, 9.28, 47.13], [0.62, 1.24, 45.37], [0.15, 9.24, 45.36], [-0.5, 5.65, 45.35], [-1.97, 6.86, 45.38], [-1.75, 4.1, 45.43], [0.75, 7.13, 45.38], [3.52, 7.43, 45.38], [-1.45, 3.16, 43.7], [2.14, 7.26, 43.7], [1.56, 3.72, 43.7], [0.15, 5.01, 43.7], [0.29, 2.23, 43.7], [-1.28, 9.03, 43.7], [1.46, 9.32, 43.7], [0.6, 1.23, 42.02], [0.09, 9.19, 42.02], [-0.49, 5.65, 42.02], [-1.9, 6.94, 42.02], [-1.76, 4.16, 42.02], [0.77, 7.1, 42.02], [3.52, 7.39, 42.02], [-1.45, 3.16, 40.33], [2.14, 7.26, 40.33], [1.56, 3.72, 40.33], [0.15, 5.01, 40.33], [0.29, 2.23, 40.33], [-1.28, 9.03, 40.33], [1.46, 9.32, 40.33], [0.6, 1.23, 38.65], [0.09, 9.19, 38.65], [-0.49, 5.65, 38.65], [-1.9, 6.94, 38.65], [-1.76, 4.16, 38.65], [0.77, 7.1, 38.65], [3.52, 7.39, 38.65], [-1.45, 3.16, 36.97], [2.14, 7.26, 36.97], [1.56, 3.72, 36.97], [0.15, 5.01, 36.97], [0.29, 2.23, 36.97], [-1.28, 9.03, 36.97], [1.46, 9.32, 36.97], [0.62, 1.24, 35.3], [0.1, 9.17, 35.29], [-0.52, 5.65, 35.32], [-1.9, 6.96, 35.28], [-1.79, 4.14, 35.26], [0.77, 7.11, 35.26], [3.53, 7.42, 35.28], [-1.4, 3.19, 33.52], [2.16, 7.22, 33.59], [1.54, 3.67, 33.61], [0.1, 4.94, 33.68], [0.31, 2.18, 33.54], [-1.25, 9.0, 33.57], [1.55, 9.29, 33.54], [0.5, 1.04, 31.99], [0.11, 9.2, 31.99], [-0.56, 5.74, 32.1], [-2.09, 6.81, 31.97], [-1.5, 4.2, 31.65], [0.74, 7.02, 31.9], [3.57, 7.04, 31.9], [-3.42, 4.66, 48.48], [-4.24, 12.75, 48.58], [-4.7, 9.7, 48.59], [-5.88, 11.15, 48.7], [-5.69, 8.18, 48.86], [-3.29, 10.89, 48.84], [-0.47, 10.93, 48.71], [-5.52, 7.01, 47.18], [-1.95, 11.08, 47.11], [-2.6, 7.59, 47.05], [-3.97, 8.88, 47.0], [-3.79, 6.03, 47.18], [2.75, 5.19, 46.82], [-2.61, 13.14, 47.13], [-3.48, 5.1, 45.37], [-3.95, 13.1, 45.36], [-4.6, 9.52, 45.35], [-6.07, 10.72, 45.38], [-5.85, 7.96, 45.43], [-3.35, 10.99, 45.38], [-0.58, 11.29, 45.38], [-5.56, 7.02, 43.7], [-1.96, 11.12, 43.7], [-2.54, 7.58, 43.7], [-3.95, 8.87, 43.7], [-3.81, 6.1, 43.7], [-5.38, 12.89, 43.7], [-2.64, 13.18, 43.7], [-3.5, 5.09, 42.02], [-4.01, 13.05, 42.02], [-4.59, 9.51, 42.02], [-6.0, 10.8, 42.02], [-5.86, 8.03, 42.02], [-3.33, 10.96, 42.02], [-0.59, 11.25, 42.02], [-5.56, 7.02, 40.33], [-1.96, 11.12, 40.33], [-2.54, 7.58, 40.33], [-3.95, 8.87, 40.33], [-3.81, 6.1, 40.33], [-5.38, 12.89, 40.33], [-2.64, 13.18, 40.33], [-3.5, 5.09, 38.65], [-4.01, 13.05, 38.65], [-4.59, 9.51, 38.65], [-6.0, 10.8, 38.65], [-5.86, 8.03, 38.65], [-3.33, 10.96, 38.65], [-0.59, 11.25, 38.65], [-5.56, 7.02, 36.97], [-1.96, 11.12, 36.97], [-2.54, 7.58, 36.97], [-3.95, 8.87, 36.97], [-3.81, 6.1, 36.97], [-5.38, 12.89, 36.97], [-2.64, 13.18, 36.97], [-3.53, 5.07, 35.33], [-3.98, 13.06, 35.33], [-4.58, 9.52, 35.28], [-6.03, 10.74, 35.29], [-5.84, 8.01, 35.27], [-3.31, 10.97, 35.26], [-0.58, 11.21, 35.29], [-5.63, 7.03, 33.58], [-1.89, 11.13, 33.55], [-2.6, 7.6, 33.61], [-3.92, 8.96, 33.58], [-3.89, 6.12, 33.7], [2.73, 5.17, 33.83], [-2.66, 13.16, 33.6], [-3.28, 5.02, 32.21], [-4.21, 12.75, 32.13], [-4.6, 9.61, 31.91], [-5.81, 11.09, 31.94], [-5.86, 8.13, 31.96], [-3.16, 11.0, 31.78], [-0.35, 11.28, 32.06]], "relaxed_positions_A": [[-4.1, 6.05, 7.14], [-4.1, 8.63, 8.35], [-2.06, 12.81, 8.59], [-4.1, 11.62, 10.39], [-6.15, 7.15, 10.21], [-2.05, 9.96, 11.95], [-4.1, 13.73, 12.0], [-2.05, 12.73, 13.61], [0.0, 8.36, 13.78], [-4.1, 11.09, 15.39], [-6.15, 7.23, 15.39], [-4.1, 13.82, 16.99], [-2.05, 9.45, 17.16], [-2.05, 12.18, 18.77], [-4.1, 8.32, 18.77], [-6.15, 7.19, 20.37], [0.0, 10.54, 20.54], [-4.1, 13.27, 22.15], [-2.05, 9.41, 22.15], [-4.1, 8.28, 23.75], [-2.05, 11.63, 23.92], [-6.17, 6.34, 25.8], [-4.11, 10.46, 25.49], [-2.05, 9.25, 26.96], [-4.15, 4.71, 27.6], [-6.06, 6.97, 29.82], [-2.07, 10.95, 28.97], [-4.1, 9.09, 29.69], [-4.1, 13.78, 7.14], [-0.0, 0.9, 8.35], [2.04, 5.09, 8.59], [-0.0, 3.9, 10.39], [2.05, 7.15, 10.21], [-6.15, 9.96, 11.95], [-0.0, 6.01, 12.0], [2.05, 5.01, 13.61], [-4.1, 8.36, 13.78], [0.0, 3.37, 15.39], [2.05, 7.23, 15.39], [0.0, 6.1, 16.99], [-6.15, 9.45, 17.16], [2.05, 4.46, 18.77], [0.0, 0.6, 18.77], [2.05, 7.19, 20.37], [-4.1, 10.54, 20.54], [0.0, 5.55, 22.15], [-6.15, 9.41, 22.15], [0.0, 0.55, 23.75], [2.05, 3.9, 23.92], [2.06, 6.45, 25.73], [-0.01, 2.71, 25.48], [-6.16, 9.22, 26.93], [-4.06, 12.4, 27.61], [2.17, 6.92, 29.7], [-6.2, 10.92, 28.88], [-0.01, 1.55, 29.78], [-0.0, 6.05, 7.14], [-0.0, 8.63, 8.35], [-2.06, 5.09, 8.59], [-4.1, 3.9, 10.39], [-2.05, 7.15, 10.21], [-2.05, 2.24, 11.95], [-4.1, 6.01, 12.0], [-2.05, 5.01, 13.61], [0.0, 0.64, 13.78], [0.0, 11.09, 15.39], [-2.05, 7.23, 15.39], [-4.1, 6.1, 16.99], [2.05, 9.45, 17.16], [-2.05, 4.46, 18.77], [0.0, 8.32, 18.77], [-2.05, 7.19, 20.37], [0.0, 2.82, 20.54], [-4.1, 5.55, 22.15], [2.05, 9.41, 22.15], [0.0, 8.28, 23.75], [-2.05, 3.9, 23.92], [-2.1, 6.5, 25.55], [0.02, 10.47, 25.53], [2.08, 9.27, 26.96], [0.02, 4.7, 27.63], [-2.08, 6.98, 29.26], [-1.97, 3.27, 28.98], [0.04, 9.11, 29.56], [-7.52, 8.52, 48.48], [-0.15, 8.89, 48.58], [-0.6, 5.84, 48.58], [-1.79, 7.29, 48.69], [-1.6, 4.32, 48.86], [0.8, 7.03, 48.84], [3.62, 7.07, 48.71], [-1.43, 3.15, 47.18], [2.15, 7.22, 47.11], [1.5, 3.73, 47.05], [0.12, 5.02, 47.0], [0.31, 2.17, 47.17], [-1.36, 9.06, 46.82], [1.48, 9.28, 47.13], [0.61, 1.24, 45.37], [0.15, 9.24, 45.35], [-0.51, 5.66, 45.35], [-1.98, 6.86, 45.38], [-1.76, 4.1, 45.42], [0.74, 7.13, 45.38], [3.52, 7.43, 45.37], [-1.46, 3.16, 43.69], [2.13, 7.26, 43.69], [1.55, 3.72, 43.7], [0.15, 5.01, 43.7], [0.28, 2.24, 43.69], [-1.29, 9.03, 43.69], [1.46, 9.32, 43.69], [0.59, 1.23, 42.01], [0.08, 9.19, 42.01], [-0.5, 5.65, 42.01], [-1.9, 6.94, 42.01], [-1.77, 4.17, 42.01], [0.76, 7.1, 42.01], [3.51, 7.39, 42.01], [-1.46, 3.16, 40.33], [2.13, 7.26, 40.33], [1.55, 3.72, 40.33], [0.15, 5.01, 40.33], [0.28, 2.24, 40.33], [-1.29, 9.03, 40.33], [1.46, 9.32, 40.33], [0.59, 1.23, 38.64], [0.08, 9.19, 38.64], [-0.5, 5.65, 38.65], [-1.9, 6.94, 38.65], [-1.77, 4.17, 38.64], [0.76, 7.1, 38.64], [3.51, 7.39, 38.65], [-1.46, 3.16, 36.96], [2.13, 7.26, 36.96], [1.55, 3.72, 36.96], [0.15, 5.01, 36.96], [0.28, 2.24, 36.96], [-1.29, 9.03, 36.96], [1.46, 9.32, 36.96], [0.6, 1.24, 35.29], [0.1, 9.18, 35.28], [-0.53, 5.66, 35.31], [-1.91, 6.96, 35.28], [-1.79, 4.14, 35.25], [0.76, 7.11, 35.27], [3.51, 7.42, 35.28], [-1.42, 3.18, 33.5], [2.14, 7.22, 33.58], [1.53, 3.68, 33.59], [0.1, 4.95, 33.68], [0.3, 2.19, 33.53], [-1.26, 9.01, 33.57], [1.54, 9.29, 33.54], [0.49, 1.05, 31.97], [0.1, 9.21, 31.97], [-0.56, 5.74, 32.1], [-2.1, 6.81, 31.97], [-1.51, 4.19, 31.67], [0.73, 7.02, 31.9], [3.56, 7.05, 31.91], [-3.42, 4.66, 48.48], [-4.25, 12.75, 48.58], [-4.71, 9.7, 48.58], [-5.89, 11.15, 48.69], [-5.7, 8.18, 48.86], [-3.3, 10.89, 48.84], [-0.48, 10.93, 48.71], [-5.53, 7.01, 47.18], [-1.95, 11.09, 47.11], [-2.6, 7.59, 47.05], [-3.98, 8.88, 47.0], [-3.8, 6.03, 47.17], [2.74, 5.19, 46.82], [-2.62, 13.14, 47.13], [-3.49, 5.1, 45.37], [-3.95, 13.1, 45.35], [-4.61, 9.52, 45.35], [-6.08, 10.72, 45.38], [-5.86, 7.96, 45.42], [-3.36, 10.99, 45.38], [-0.59, 11.29, 45.37], [-5.56, 7.02, 43.69], [-1.97, 11.12, 43.69], [-2.55, 7.58, 43.7], [-3.96, 8.87, 43.7], [-3.82, 6.1, 43.69], [-5.39, 12.89, 43.69], [-2.64, 13.19, 43.69], [-3.51, 5.09, 42.01], [-4.02, 13.05, 42.01], [-4.6, 9.51, 42.01], [-6.01, 10.8, 42.01], [-5.87, 8.03, 42.01], [-3.34, 10.96, 42.01], [-0.59, 11.26, 42.01], [-5.56, 7.02, 40.33], [-1.97, 11.12, 40.33], [-2.55, 7.58, 40.33], [-3.96, 8.87, 40.33], [-3.82, 6.1, 40.33], [-5.39, 12.89, 40.33], [-2.64, 13.19, 40.33], [-3.51, 5.09, 38.64], [-4.02, 13.05, 38.64], [-4.6, 9.51, 38.65], [-6.01, 10.8, 38.65], [-5.87, 8.03, 38.64], [-3.34, 10.96, 38.64], [-0.59, 11.26, 38.65], [-5.56, 7.02, 36.96], [-1.97, 11.12, 36.96], [-2.55, 7.58, 36.96], [-3.96, 8.87, 36.96], [-3.82, 6.1, 36.96], [-5.39, 12.89, 36.96], [-2.64, 13.19, 36.96], [-3.54, 5.07, 35.32], [-3.98, 13.07, 35.32], [-4.59, 9.52, 35.27], [-6.05, 10.74, 35.29], [-5.85, 8.02, 35.28], [-3.33, 10.98, 35.27], [-0.58, 11.22, 35.3], [-5.64, 7.04, 33.57], [-1.9, 11.14, 33.55], [-2.61, 7.61, 33.6], [-3.93, 8.97, 33.58], [-3.9, 6.14, 33.71], [2.72, 5.17, 33.82], [-2.67, 13.17, 33.61], [-3.28, 5.04, 32.19], [-4.21, 12.76, 32.13], [-4.6, 9.63, 31.9], [-5.82, 11.1, 31.94], [-5.87, 8.15, 31.97], [-3.18, 11.01, 31.81], [-0.34, 11.29, 32.1]], "largest_force_eV_per_A": 0.068}, "notes_on_the_results": {"warnings": ["TlBiS₂'s bare levels, and so the dipole, are those of its partly filled plane, and may be far from a real surface's. So may the line-up, where the crystals hardly bond.", "Spin–orbit coupling may close or invert TlBiS₂'s gap, so its edges may be out by a few tenths of an eV.", "The joined cell has rearranged, moving an atom of Tl in TlBiS₂ by 2.3 Å, and another search could end elsewhere.", "The comparison with measurements had no search of the whole zone, and took every spin–orbit shift from r²SCAN, so it doesn't test how the edges of TlBiS₂ are found here."]}, "run_times": ["structure search with the learned potential PET-MAD and D3 (238 atoms): 647 s on 16 vCPUs (AMD EPYC).", "r²SCAN+rVV10 potentials and edges of a bulk crystal in our DFT code, 2 runs (4 to 7 atoms): 7 s each on 16 vCPUs (AMD EPYC, Intel Xeon).", "HSE06 band edges of a bulk crystal in our DFT code, 2 runs (4 to 7 atoms): 9 to 10 s each on 16 vCPUs (AMD EPYC, Intel Xeon).", "r²SCAN+rVV10 relaxation of a slab in our DFT code, 3 runs (84 to 238 atoms): 88 to 978 s each on 16 vCPUs (AMD EPYC, Intel Xeon).", "r²SCAN+rVV10 single point of a slab in our DFT code (238 atoms): 218 s on 60 vCPUs (AMD EPYC).", "r²SCAN+rVV10 single point of a slab in our DFT code, 2 runs (84 to 154 atoms): 85 to 120 s each on 16 vCPUs (Intel Xeon).", "HSE06 band edges of TlBiS₂, at listed points and over the zone, in our DFT code (4 atoms): 13 s on 16 vCPUs (AMD EPYC).", "HSE06 band edges of TlBiS₂ over the zone, without and with spin–orbit coupling, each started from r²SCAN, in our DFT code (4 atoms): 46 s on 16 vCPUs (Intel Xeon).", "HSE06 band edges of InGaZnO₄, at listed points and over the zone, in our DFT code (7 atoms): 12 s on 16 vCPUs (AMD EPYC)."]}